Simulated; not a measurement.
{"material": "P4/mmm FeNi(100) on R3m GeTe(11-20)", "family": "metals on semiconductors and insulators", "design": {"substrate": "GeTe", "film": "FeNi", "fit": 1}, "method": "One abrupt interface between two stoichiometric slabs in vacuum, at 0 K, with the film strained to the substrate. Indices are on the axes of each space group's standard setting. Each crystal was relaxed beforehand in r²SCAN+rVV10 in VASP. The learned potential PET-MAD ranked its faces and endings, and with D3 chose the arrangement, and but for magnetic metals and some other magnets set the film's thinning and inner displacements and each slab's far face, which DFT holds as they are. r²SCAN+rVV10 in our DFT code (PAW, 480 eV, dipole correction) relaxed up to 6 Å on each side of the interface, and the same atoms of each slab alone, for up to three pairs of endings. The values are those of the pair with the highest work of separation less the cost of its two cuts, which is the potential's less what the bare slabs gain in DFT. Band edges are those of the unstrained bulk crystals in HSE06, plus any spin–orbit shift, lined up by the atoms' potentials in each slab's middle, and followed to the interface along any field there. The spin–orbit shifts of GeTe are HSE06's own, on that build. They're how far the whole zone's edges move, against the mean potential, when the coupling is turned on.", "check_against_measurements": {"summary": "The barriers were compared with published measurements on 249 pairs, whatever face was measured and with a pair's two barriers related by its measured gap, and were 0.45 eV off for electrons and 0.53 for holes (root mean square), with the largest misses on wide gaps. Their differences between two substrates under one metal beat predicting none, though for electrons only narrowly without the gaps of over 5 eV, but those between two metals on one substrate didn't: they were 0.44 eV off against 0.38, though 70% of those measured at 0.2 eV or more had the right sign. The works were compared with those of 62 pairs, mostly from liquid drops on ceramics or glass and then raised by 28% (the median by which the solid metals' calculated surface energies exceed their liquids' measured surface tensions), and were 0.76 J/m² too high on average, most of all on nitrides, SiC and diamond, and their differences were worse than predicting none (1.04 against 0.54 J/m²). The dipole is unchecked. Where two metals' barriers were calculated to differ by 0.65 eV or more, the measured difference was typically a third of that, so a ranking of metals is the calculation's, and may not hold in real contacts. The 25 electron barriers that were calculated at 0.6 eV or less, with 1.5 eV or more for holes, were 0.5 eV too low on average. About a fifth of the library was added after this comparison: most of its magnets, ordered alloys and semimetals, every crystal of over 24 atoms, and those with Pr, Nd or a noble gas. Eleven electron barriers with those metals, seven of them Cr's, were then 0.77 eV off, or 0.43 without Cr on BN, which was 2.2 eV too low. Three more were stopped unfinished.", "properties": {"electron barrier": {"bar": "missed, with an error in a change of substrate of 0.63 eV, against a bar of 0.40 and 1.31 for predicting no change", "least_change_taken_as_resolved": "0.65 eV"}, "hole barrier": {"bar": "missed, with an error in a change of substrate of 0.80 eV, against a bar of 0.40 and 1.71 for predicting no change", "least_change_taken_as_resolved": "0.8 eV"}}, "failed": {"a barrier's change between two metals on one substrate": "an error of 0.44 eV, against a bar of 0.40 and 0.38 for predicting no change", "work of separation": "an error in a change of 1.04 J/m², against a bar of 0.45 and 0.54 for predicting no change"}}, "known_limit": "Against measurements of liquid metals on crystals with a gap, this method's works of separation did worse than predicting no change. They are those of ideal, clean faces, and can be many times the measured ones, above all on diamond, SiC and nitrides. Our DFT code often warns that a k-mesh, which is shifted off Γ, lacks the crystal's symmetry. For 107 bulk crystals with that warning, the HSE06 gaps were within 0.1 eV of VASP's. Its effect on the slabs is untested.", "warnings": ["r²SCAN often makes a magnetic metal's moments too large, as it may FeNi's.", "Nothing tests how far the two crystals would react in time, or whether this interface could be grown. Other faces, endings or oxygen contents can give very different values."], "caution": "Some of these results are doubtful; see the notes after them.", "substrate": {"formula": "GeTe", "space_group": "R3m", "lattice_lengths_A": [4.177, 4.177, 10.751], "face": "(11-20)", "cells_in_the_ending": 1, "outer_planes_before_relaxing": "GeTe, GeTe at 2.1 Å", "on_the_relaxed_bare_face": "each element's outermost atom lies at a depth of 0.0 Å for Te and 0.2 Å for Ge", "hse06_gap_eV": 0.6, "r2scan_rvv10_gap_without_spin_orbit_coupling_eV": 0.55, "spin_orbit_coupling_included": true, "bare_ionisation_energy_eV": 4.68, "bare_electron_affinity_eV": 4.08}, "film": {"formula": "FeNi", "space_group": "P4/mmm", "lattice_lengths_A": [2.498, 2.498, 3.536], "face": "(100)", "cells_in_the_ending": 1, "outer_planes_before_relaxing": "Ni, Fe at 1.2 Å, Ni at 2.5 Å", "on_the_relaxed_bare_face": "each element's outermost atom lies at a depth of 0.0 Å for Ni and 1.1 Å for Fe", "note": "The lattice lengths are the unstrained crystal's, and the bare levels the strained film's.", "bare_work_function_eV": 4.55}, "fit": "3 cells of FeNi(100) on 1 of GeTe(11-20), with [01-1] along [1-10-1], in 25.9 Å² and 52 atoms; the film is strained by +1.4% and −3.5% in the plane and +1.2% along its normal", "values": {"electron_barrier_eV": 0.29, "hole_barrier_eV": 0.31, "work_of_separation_J_per_m2": 2.81, "shortest_distance_across_A": 2.28, "interface_dipole_eV": 0.18}, "standard_errors": {}, "definitions": {"electron_barrier_eV": "The substrate's conduction edge less the Fermi level.", "hole_barrier_eV": "The Fermi level less the substrate's valence edge.", "work_of_separation_J_per_m2": "The energy to part the interface into two relaxed slabs, with the film still strained.", "shortest_distance_across_A": "The shortest distance between an atom of the substrate and one of the film.", "interface_dipole_eV": "How far joining raises the film's levels against the substrate's, from where a common vacuum level puts them."}, "search": ["the learned potential PET-MAD, with D3's dispersion, relaxed 32 placings of 2 pairs of endings, and has a work of separation of 3.06 J/m² for this one", "GeTe ends, before relaxing and in one cell of its face, in GeTe, GeTe at 2.1 Å", "FeNi ends, before relaxing and in one cell of its face, in Ni, Fe at 1.2 Å, Ni at 2.5 Å", "FeNi's (100) is (110) on the fcc-like axes that are often used for it", "the potential has no spin, and was given Cr in place of Fe", "in the search, magnetic FeNi kept its bulk's structure throughout"], "other_endings": ["in the same DFT with FeNi ending in Fe, Ni at 1.2 Å, Fe at 2.5 Å, which ranks 0.43 J/m² behind: electron barrier 0.51 eV, hole barrier 0.09 eV, dipole −0.60 eV and work of separation 2.34 J/m², with a bare work function of 3.99 eV for FeNi and Fe–Ge nearest across (its joined cell's furthest atom, of Ge, moved 1.55 Å; less sure, for a rearranged joined cell and the start of a reaction or of mixing)"], "bonding": "shortest distance across 2.28 Å (Ni–Ge, the film's atom first); contacts within 1.17 times their covalent radii and 0.7 Å of both atoms' shortest: Ni–Ge 15.4 per nm² at 2.28–2.55 Å, Ni–Te 15.4 per nm² at 2.49–2.69 Å, Fe–Ge 3.9 per nm² at 2.49 Å, Fe–Te 3.9 per nm² at 2.84 Å", "magnetism": ["bulk FeNi is ferromagnetic, with 2.9 µB on Fe and 0.7 µB on Ni and 3.5 µB for each formula unit, which came lowest from 10 collinear starts in VASP's r²SCAN before it was relaxed, by 135 meV for each magnetic atom; longer and non-collinear orders weren't tried, and the real crystal's may differ", "in our DFT code's spheres, which differ from VASP's, its magnetic atoms nearest the interface have 0.4 to 0.5 µB on Ni, against 0.9 µB on Ni at the bare face; inside the slab they have 2.9 µB on Fe and 0.7 to 0.8 µB on Ni", "with spins started as in the bulk, the joined cell has 52.9 µB, and its parts 54.4"], "moments_of_the_structures_atoms_bohr_magnetons": [-0.0, 0.0, 0.0, 0.0, 0.0, 0.0, 0.0, 0.0, 0.0, 0.0, 0.0, 0.0, 0.0, 0.0, 0.01, 0.0, 0.0, 0.0, 0.02, 0.01, -0.03, 0.02, 3.16, 0.77, 2.9, 0.75, 2.9, 0.74, 2.92, 0.75, 3.01, 0.47, 3.15, 0.77, 2.9, 0.74, 2.91, 0.75, 2.86, 0.78, 2.83, 0.41, 3.15, 0.77, 2.9, 0.75, 2.9, 0.76, 2.87, 0.76, 2.96, 0.51], "structure": {"cell_A": [[4.32, 0.0, 0.0], [0.281, 6.002, 0.0], [0.0, 0.0, 48.0]], "symbols": "Ge Te Ge Te Ge Te Ge Te Ge Te Ge Te Ge Te Ge Te Ge Te Ge Te Ge Te Fe Ni Fe Ni Fe Ni Fe Ni Fe Ni Fe Ni Fe Ni Fe Ni Fe Ni Fe Ni Fe Ni Fe Ni Fe Ni Fe Ni Fe Ni", "substrate_atoms": 22, "positions_from_the_learned_potential_A": [[4.02, 0.07, 7.26], [4.1, 2.76, 6.99], [2.08, 2.94, 8.87], [2.08, 5.78, 9.06], [4.23, 0.08, 11.34], [4.14, 2.79, 11.26], [2.28, 2.99, 13.32], [2.13, 5.79, 13.32], [4.58, 5.99, 15.41], [4.15, 2.79, 15.41], [2.28, 2.99, 17.5], [2.13, 5.79, 17.5], [4.58, 5.99, 19.58], [4.15, 2.79, 19.58], [2.28, 2.99, 21.67], [2.13, 5.79, 21.67], [4.54, 5.93, 23.83], [4.14, 2.77, 23.85], [2.15, 2.98, 25.79], [2.22, 5.74, 25.82], [1.5, 5.94, 28.48], [3.94, 2.5, 28.13], [2.73, 4.2, 41.01], [0.57, 4.2, 39.75], [2.73, 4.2, 38.48], [0.57, 4.2, 37.22], [2.73, 4.2, 35.96], [0.57, 4.2, 34.69], [2.73, 4.2, 33.43], [0.57, 4.2, 32.17], [2.73, 4.2, 30.9], [0.57, 4.2, 29.64], [1.1, 0.2, 41.01], [3.26, 0.2, 39.75], [1.1, 0.2, 38.48], [3.26, 0.2, 37.22], [1.1, 0.2, 35.96], [3.26, 0.2, 34.69], [1.1, 0.2, 33.43], [3.26, 0.2, 32.17], [1.1, 0.2, 30.9], [3.26, 0.2, 29.64], [4.07, 2.2, 41.01], [1.91, 2.2, 39.75], [4.07, 2.2, 38.48], [1.91, 2.2, 37.22], [4.07, 2.2, 35.96], [1.91, 2.2, 34.69], [4.07, 2.2, 33.43], [1.91, 2.2, 32.17], [4.07, 2.2, 30.9], [1.91, 2.2, 29.64]], "relaxed_positions_A": [[4.02, 0.07, 7.26], [4.1, 2.76, 6.99], [2.08, 2.94, 8.87], [2.08, 5.78, 9.06], [4.23, 0.08, 11.34], [4.14, 2.79, 11.26], [2.28, 2.99, 13.32], [2.13, 5.79, 13.32], [4.58, 5.99, 15.41], [4.15, 2.79, 15.41], [2.28, 2.99, 17.5], [2.13, 5.79, 17.5], [4.58, 5.99, 19.58], [4.15, 2.79, 19.58], [2.28, 2.99, 21.67], [2.13, 5.79, 21.67], [4.53, 5.91, 23.81], [4.15, 2.74, 23.8], [2.17, 2.93, 25.76], [2.17, 5.7, 25.82], [1.63, 5.87, 28.57], [3.94, 2.53, 28.12], [2.74, 4.23, 40.96], [0.58, 4.23, 39.7], [2.74, 4.23, 38.44], [0.58, 4.23, 37.17], [2.74, 4.23, 35.91], [0.58, 4.23, 34.66], [2.73, 4.24, 33.39], [0.56, 4.24, 32.17], [2.73, 4.26, 30.79], [0.55, 4.22, 29.69], [1.11, 0.23, 40.96], [3.27, 0.23, 39.7], [1.11, 0.23, 38.44], [3.27, 0.23, 37.17], [1.11, 0.23, 35.91], [3.26, 0.23, 34.66], [1.11, 0.24, 33.43], [3.27, 0.23, 32.15], [1.13, 0.24, 31.02], [3.43, 0.34, 29.54], [4.08, 2.23, 40.96], [1.92, 2.23, 39.7], [4.08, 2.23, 38.44], [1.92, 2.23, 37.17], [4.08, 2.23, 35.91], [1.92, 2.24, 34.66], [4.07, 2.23, 33.43], [1.92, 2.26, 32.14], [4.04, 2.25, 30.95], [1.83, 2.15, 29.61]], "largest_force_eV_per_A": 0.02}, "notes_on_the_results": {"warnings": ["The joined cell has rearranged, moving an atom of Ge in GeTe by 1.5 Å, and another search could end elsewhere.", "The comparison with measurements had no search of the whole zone, and took every spin–orbit shift from r²SCAN, so it doesn't test how the edges of GeTe are found here."]}, "run_times": ["structure search with the learned potential PET-MAD and D3 (52 atoms): 145 s on 16 vCPUs (Intel Xeon).", "r²SCAN+rVV10 potentials and edges of a bulk crystal in our DFT code (2 atoms): 11 s on 16 vCPUs (AMD EPYC).", "HSE06 band edges of a bulk crystal in our DFT code (2 atoms): 11 s on 16 vCPUs (AMD EPYC).", "r²SCAN+rVV10 relaxation of a slab in our DFT code, 5 runs (22 to 52 atoms): 56 to 2,271 s each on 16 vCPUs (AMD EPYC, Intel Xeon).", "r²SCAN+rVV10 single point of a slab in our DFT code, 5 runs (22 to 52 atoms): 30 to 316 s each on 16 vCPUs (AMD EPYC, Intel Xeon).", "HSE06 band edges of GeTe, at listed points and over the zone, in our DFT code (2 atoms): 11 s on 16 vCPUs (AMD EPYC).", "HSE06 band edges of GeTe over the zone, without and with spin–orbit coupling, each started from r²SCAN, in our DFT code (2 atoms): 110 s on 16 vCPUs (Intel Xeon)."]}